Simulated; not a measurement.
{"property": "migration barrier, by several methods", "host": "GaSb", "host_structure": "zinc-blende", "defect": "interstitial Cr", "charge": 1, "unpaired_electrons": 5, "definition": "The highest point of the lowest path that was found on which the guest can travel without end in at least one direction, counted from the defect's lowest form (a form is a relaxed local minimum), at a fixed charge and spin. As for diffusion in equilibrium, the path needn't pass through that form, though a guest that starts there has to get out of it first. The guest may take a host atom's site while that atom stays beside it (within 3.3 Å for the lowest form, unless the path has a lower one, and about 4.7 Å on the way, or 0.3 Å more in the larger cell). It leaves out the energy to form the defect, and any trapping at others. That path is r²SCAN's, for travel in all three dimensions. A rough first look in r²SCAN tried the charges +2, +1 and 0, and set aside +2 and 0, for which it had no lowest form that held its carriers. This one was taken as the only one left. It needn't be the stable one at a given Fermi level.", "in_every_method": "The structures are r²SCAN's, in fixed supercells on the host's r²SCAN lattice, and the other methods' values are at those. A method shares the doubts of those that it builds on. There is no zero-point, thermal or spin–orbit term, and the two functionals have no added dispersion term. The number of unpaired electrons is held. A charged cell has a uniform background, and no correction, which would nearly cancel in a barrier.", "check_against_measurements": "The measured barriers were of guests and vacancies, mostly in silicon, all under 2.1 eV, and none of a halogen. RPA+ and CCSD(T) came no nearer than r²SCAN. The search can miss a lower form or path, which no later method would mend, and a measured barrier can include trapping or be along a harder direction.", "methods": [{"method": "r²SCAN", "program": "dft", "how": "Plane-wave PAW DFT, on the host's r²SCAN lattice, with the supercell fixed and all atoms free. Forms were relaxed from many starts and joined by climbing-image elastic bands, in r²SCAN at 420 eV, in 64 sites with 2×2×2 k-points. The search then went on from its low forms and hops in 128 sites with one mean-value k-point. In all it took 49 relaxations and 10 bands in r²SCAN. r²SCAN's barrier is from single points on the deciding structures, at 520 eV with 2×2×2 k-points. Those runs were made earlier, and aren't among the times below.", "known_error": "It missed 20 measured barriers in covalent semiconductors by 0.11 eV on average (at worst 0.75 too low).", "barrier_eV": 0.38}, {"method": "HSE06", "program": "dft", "how": "r²SCAN's value, plus the change from r²SCAN to HSE06 in self-consistent single points, in 64 sites at 520 eV with 2×2×2 k-points.", "known_error": "It missed 20 measured barriers in covalent semiconductors by 0.14 eV on average (at worst 0.76 too low).", "barrier_eV": 0.42}, {"method": "RPA+ on r²SCAN's orbitals", "program": "dft", "how": "r²SCAN's value, plus the change from r²SCAN to exact exchange with random-phase correlation and a local short-range correction, evaluated once on r²SCAN's orbitals. That is for the whole cell of 64 sites at 500 eV, without the cores' correlation, at the one k-point (½, ½, 0).", "known_error": "It missed 19 measured barriers in covalent semiconductors by 0.11 eV on average (at worst 0.78 too low). Another k-point moved its change by up to 0.24 eV in a test with a small gap, and by 0.03 or less in four others.", "barrier_eV": 0.35, "each_run_with_its_scf": ["64.5 minutes on 60 vCPUs, with 39 GiB", "78.8 minutes on 60 vCPUs, with 39 GiB"]}, {"method": "RPA+ on HSE06's orbitals", "program": "dft", "how": "HSE06's value, plus the change from HSE06 to exact exchange with random-phase correlation and a local short-range correction, evaluated once on HSE06's orbitals. That is for the whole cell of 64 sites at 500 eV, without the cores' correlation, at the one k-point (½, ½, 0).", "known_error": "It missed 20 measured barriers in covalent semiconductors by 0.11 eV on average (at worst 0.77 too low). Other k-points moved its change by up to 0.05 eV in five hops in Si and Ge.", "barrier_eV": 0.38, "each_run_with_its_scf": ["98.5 minutes on 60 vCPUs, with 56 GiB", "92.0 minutes on 60 vCPUs, with 56 GiB"]}, {"method": "CCSD(T) embedded in RPA+", "program": "dft", "how": "The value in RPA+ on HSE06's orbitals, plus the change when coupled cluster with singles, doubles and perturbative triples replaces it for a region around the defect, in the same cell and at the same k-point. It keeps about 8 to 11 virtual natural orbitals for each occupied one, with an MP2 correction for more. The rest of the crystal stays in RPA+.", "known_error": "It missed 20 measured barriers in covalent semiconductors by 0.11 eV on average (at worst 0.73 too low). A larger region or more virtual orbitals moved it by up to 0.03 eV in five simple closed-shell hops.", "why_null": "It wasn't run, since a region of whole shells, with all the nearest neighbours of the atoms that change, would have over about 33 occupied orbitals, the limit that was set for these machines' memory.", "barrier_eV": null}], "structures": {"about": "r²SCAN's places in the smaller cell, in Å, of the atoms near the change, at the minimum and then at the saddle, where like atoms are paired by nearness. The saddle needn't lie beside the minimum, so the arrows needn't show a single hop, and an atom's periodic image may be nearer to the guest than the place that is shown.", "unit_cell_ang": [[6.132, 0.0, 0.0], [0.0, 6.132, 0.0], [0.0, 0.0, 6.132]], "supercell_ang": [[0.0, 0.0, 12.265], [12.265, 0.0, 0.0], [0.0, 12.265, 0.0]], "atoms": ["Cr 0.00 0.00 0.00 → 0.90 0.92 0.90", "Ga 1.57 -1.59 1.57 → 1.55 -1.60 1.55", "Ga -1.60 1.59 1.56 → -1.61 1.57 1.55", "Ga 1.57 1.58 -1.61 → 1.55 1.57 -1.62", "Sb 3.07 0.00 -0.02 → 3.21 -0.06 -0.08", "Sb -0.01 3.09 -0.02 → -0.08 3.23 -0.09", "Sb -0.02 0.00 3.07 → -0.08 -0.06 3.21", "Ga -1.60 -1.58 -1.60 → -1.54 -1.52 -1.54", "Sb -0.02 -3.09 -0.02 → -0.01 -3.06 -0.01", "Sb -3.11 0.00 -0.02 → -3.08 0.01 -0.01", "Sb -0.02 0.00 -3.11 → -0.01 0.01 -3.08"]}, "run_times": ["r²SCAN single point, in the DFT code, 2 runs (65 atoms): 68 to 79 s each on 16 vCPUs (AMD EPYC).", "HSE06 single point, in the DFT code, 2 runs (65 atoms): 531 to 596 s each on 16 vCPUs (AMD EPYC).", "RPA+ single point on r²SCAN's orbitals, in the DFT code, 2 runs (65 atoms): 3,873 to 4,729 s each on 60 vCPUs (Intel Xeon).", "RPA+ single point on HSE06's orbitals, in the DFT code, 2 runs (65 atoms): 5,520 to 5,909 s each on 60 vCPUs (Intel Xeon)."]}